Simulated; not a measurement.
{"reaction": "Ti(CH3CH(CH3)O)4 + AlH3 → TiH(CH3CH(CH3)O)3 + AlH2(CH3CH(CH3)O)", "what": "Exchange of ligands in the gas: CH3CH(CH3)O on Ti changes places with H on the Al of AlH3.", "abbreviations": {"CH3CH(CH3)O": "isopropoxide"}, "about": "One reaction of two uncharged molecules in the gas. The first is a precursor for atomic layer or chemical vapour deposition, a fragment of one or the product of its earlier exchanges, and the other a co-reactant, etchant, by-product or radical that it may meet. Such reactions run where doses overlap, and are only analogues of those on a surface. The reaction was listed by rule, so the same pair may react faster in another way, and its molecules may never have been made. Each is taken as a monomer, though some, such as BH3 and many of Al's, dimerise. Formulas show which atoms are joined, and no multiple bonds.", "method": {"program": "PySCF 2.15.1, in Gaussian basis sets with density fitting. Elements beyond Kr have scalar-relativistic core potentials, and lighter ones no relativity.", "search": "The learned potential OrbMol-v2 searched each molecule's shapes, conformers and spins. It sought the path from random guesses with the bonds half made, and by drawing the free molecules together, and followed each saddle down on both sides. Isomers of one complex are taken to interconvert freely.", "structures": "The lowest few forms of each molecule and the lowest path's saddles were relaxed in ωB97X-D3(BJ), in def2-TZVP with def2-SVP on C and H. So were that path's intermediates, and the reactants' complex and the deepest one where the potential binds them by over 34 kJ/mol, in one whole spin. That functional also gave the harmonic vibrations (by finite differences), the dipoles, the Mayer bond orders and the Hirshfeld charges, whose free atoms are spherical, spin-restricted Hartree–Fock ones.", "energies": "Single points on those structures in def2-TZVPD, with no counterpoise correction. ωB97M-V is the main method, and each molecule has the spin that is lowest in it. Open shells are unrestricted, and so is a singlet saddle, pair's complex or molecule with a partly filled d shell, where ωB97X-D3(BJ) finds that lower. Those states were tested for stability only in that functional, from which the others start. The d⁰ molecules of Cr, Ru and Os were tested too, unless a doubt says otherwise, but are taken as open shells only where all four functionals prefer that by 8 kJ/mol or more, since exact exchange favours it. Other singlet molecules are restricted and untested. r²SCAN has no exact exchange, and usually puts barriers too low. Spin–orbit coupling is left out, but for the levels of free O, OH and halogen atoms, which are from separate first-order PBE0 runs in our DFT code.", "thermal_terms": "Ideal gases at 1 bar, of rigid rotors with unscaled harmonic vibrations, each in one conformer. The entropy of modes under about 100 cm⁻¹ is damped by Grimme's formula. All the methods share these terms.", "rates": "Transition-state theory from the free reactants over each saddle, with Eckart's tunnelling. That is in series with their meeting, as hard spheres 5 Å across, and with the products' parting, by detailed balance with such a meeting (or for a single product, with its falling apart at kT/h). They're forward rates, in the limit of high pressure, with any complex in a steady state. An error of 10 kJ/mol changes one eightfold at 300 °C. The shared entropies' error can be tenfold too, and isn't in the spread."}, "known_errors": ["Against measurements on small molecules, ωB97M-V missed three of our five marks. Its reaction enthalpies are off by 7 kJ/mol on average (8%) in 27 cases with no transition metal, which passed, and by 20 (24%) in 14 with one, which missed. Its 16 rates of abstraction are off threefold on average, which passed. Its 12 other rates are off twentyfold, and their changes between like cases by 106%, which missed. The worst are its only two of transition metals: Ti(NMe2)4 with NH3 is ten million times too slow, for no known reason, and Fe(CO)4 with H2, which changes spin, 20,000 times too fast. Its 20 activation energies are off by 7 kJ/mol (42%), which missed. In that order CCSD(T), which lacks that Ti case, is off by 6%, 16%, elevenfold, eightfold and 21%. Four more cases have no calculated rate. Nearly all the rates are of silanes and germanes, and none is of Mo, W, Ru, Rh or Ir, nor of an exchange between centres, a silylation, an addition to an oxo or a transfer of O.", "In 47 random cases with a rate, most of them small, a separate search from other random starts gave one over ten times higher in 1 (2%), by 300,000 times, and over ten times lower in 2.", "DFT refines only the potential's lowest saddle for a stage, unless that fails. "], "molecules": {"Ti(CH3CH(CH3)O)4": {"spin": "singlet", "reacting_bonds": ["Ti–O 1.80 Å, order 0.97"], "dipole_D": 1.96, "symmetry_number": 1}, "AlH3": {"spin": "singlet", "reacting_bonds": ["Al–H 1.59 Å, order 0.95"], "charges_e": ["Al +0.49"], "dipole_D": 0.0, "symmetry_number": 6}, "TiH(CH3CH(CH3)O)3": {"spin": "singlet", "reacting_bonds": ["Ti–H 1.70 Å, order 0.95"], "dipole_D": 3.46, "symmetry_number": 1}, "AlH2(CH3CH(CH3)O)": {"spin": "singlet", "reacting_bonds": ["Al–O 1.69 Å, order 1.18"], "charges_e": ["Al +0.55"], "dipole_D": 1.07, "symmetry_number": 1}}, "reaction_enthalpy_at_298_K_kJ_mol": {"ωB97M-V": 6.5, "PW6B95-D3(BJ)": 13.3, "PBE0-D3(BJ)": 14.9, "r²SCAN-D4": 16.4, "range": "9.9 kJ/mol, 77% of their mean size", "signs": "agree"}, "of_which_zero_point_kJ_mol": 4.6, "reaction_entropy_at_298_K_J_mol_K": 45.4, "ωB97M-V_reaction_free_energy_at_1_bar_kJ_mol": {"100 °C": -11.0, "200 °C": -16.2, "300 °C": -21.6, "400 °C": -27.1}, "paths": [{"whole_spin": "singlet", "tries": 100, "path": "The lowest found. A lower one may exist.", "stages": [{"no_barrier": "On the potential the free reactants can fall together into an intermediate with both the old and the new bonds with no barrier. ωB97X-D3(BJ) single points at 21 places on that approach, from +9 to -160 kJ/mol over those molecules in their lowest spins, show none over 4 kJ/mol, though one between two of them wouldn't show, and that functional and basis tend to bind more than ωB97M-V does."}, {"no_barrier": "On the potential the free products can fall together into an intermediate with both the old and the new bonds with no barrier. ωB97X-D3(BJ) single points at 19 places on that approach, from +8 to -178 kJ/mol over those molecules in their lowest spins, show none over 4 kJ/mol, though one between two of them wouldn't show, and that functional and basis tend to bind more than ωB97M-V does."}], "lowest_complexes_found": [{"what": "the products' complex", "enthalpy_over_the_free_reactants_at_298_K_kJ_mol": {"ωB97M-V": -179.5, "PW6B95-D3(BJ)": -171.1, "PBE0-D3(BJ)": -167.4, "r²SCAN-D4": -167.4, "range": "12.1 kJ/mol, 7% of their mean size", "signs": "agree"}, "entropy_at_298_K_J_mol_K": -163.7, "parting": ["Ti–O 2.04 Å, order 0.39", "Al–H 3.94 Å, order 0.00"], "forming": ["Ti–H 1.69 Å, order 0.96", "Al–O 1.81 Å, order 0.68"], "other_bonds_between_the_two": ["O–Al 1.83 Å, order 0.64"], "charge_on_the_first_reactants_atoms_e": 0.16}, {"what": "an intermediate with both the old and the new bonds", "enthalpy_over_the_free_reactants_at_298_K_kJ_mol": {"ωB97M-V": -144.0, "PW6B95-D3(BJ)": -147.8, "PBE0-D3(BJ)": -146.2, "r²SCAN-D4": -149.2, "range": "5.2 kJ/mol, 4% of their mean size", "signs": "agree"}, "entropy_at_298_K_J_mol_K": -164.4, "parting": ["Ti–O 1.97 Å, order 0.47", "Al–H 1.65 Å, order 0.65"], "forming": ["Ti–H 2.08 Å, order 0.28", "Al–O 1.84 Å, order 0.62"], "other_bonds_between_the_two": ["Ti–Al 2.91 Å, order 0.15"], "charge_on_the_first_reactants_atoms_e": 0.18}]}], "rates": {"no_saddle": "The methods enter only by the reaction's free energy, so their agreement says nothing of the rate's error.", "°C": [100, 200, 300, 400], "log10_rate_constant_cm3_per_molecule_and_s": {"ωB97M-V": [-9.4, -9.3, -9.3, -9.3], "PW6B95-D3(BJ)": [-9.5, -9.4, -9.3, -9.3], "PBE0-D3(BJ)": [-9.6, -9.4, -9.3, -9.3], "r²SCAN-D4": [-9.7, -9.4, -9.3, -9.3], "range": [0.3, 0.1, 0.0, 0.0]}, "ωB97M-V_log10_chance_per_collision": [0.0, 0.0, 0.0, 0.0], "ωB97M-V_limited_at_300_°C_by": "the reactants' meeting, so this is only a ceiling, and the need to line up can make the real rate far lower"}, "doubts": ["Some of these results are doubtful; see the notes after them."], "notes_on_the_results": {"doubts": ["At 100 °C and 1 bar a complex's free energy in ωB97M-V is 107 kJ/mol under both the free reactants' and the products'. So once collisions have cooled it the pair can be held there, and the products may come far more slowly than this rate, which counts only free reactants."]}, "run_times": ["search over shapes, conformers and spins, with the learned potential OrbMol-v2, 2 runs (35 to 45 atoms): 221 to 238 s each on 16 vCPUs (AMD EPYC).", "ωB97X-D3(BJ) relaxations and vibrations, and single points in four functionals, in PySCF (45 atoms): 8,391 s on 32 vCPUs (Intel Xeon).", "search over shapes, conformers and spins, with the learned potential OrbMol-v2, 2 runs (4 to 14 atoms): 13 to 48 s each on 4 vCPUs (AMD EPYC, Intel Xeon).", "ωB97X-D3(BJ) relaxations and vibrations, and single points in four functionals, in PySCF (4 atoms): 15 s on 4 vCPUs (AMD EPYC).", "ωB97X-D3(BJ) relaxations and vibrations, and single points in four functionals, in PySCF (35 atoms): 4,682 s on 16 vCPUs (AMD EPYC).", "ωB97X-D3(BJ) relaxations and vibrations, and single points in four functionals, in PySCF (14 atoms): 294 s on 8 vCPUs (AMD EPYC).", "search for a reaction's path, with the learned potential OrbMol-v2 (49 atoms): 3,971 s on 16 vCPUs (AMD EPYC).", "ωB97X-D3(BJ) single points along a path, in PySCF, 2 runs (49 atoms): 1,496 to 1,837 s each on 32 vCPUs (AMD EPYC).", "ωB97X-D3(BJ) relaxation of a complex, its vibrations, and single points in four functionals, in PySCF, 3 runs (49 atoms): 13,179 to 15,187 s each on 32 vCPUs (AMD EPYC)."]}